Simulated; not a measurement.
{"formula": "Rb2Pd(IO3)6", "space_group": "R-3", "property": "Bader charges", "method": {"name": "r²SCAN, with Bader's analysis of the density", "program": "our DFT code", "known_error": "In our tests on over 100 crystals, our DFT code's and VASP's mean charges of an element differed by 0.01 e in the median, and by about 0.3 e at most, in perchlorates, where our DFT code's match a calculation with all the electrons."}, "notes": ["Sites are numbered by element in the order of the structure's list, and are given only where an element's atoms differ by 0.05 e or more.", "A Bader charge is not an oxidation state: in a salt it's usually smaller, and in an alloy it also counts how the atoms share the space.", "Our own script averages the atoms' charges, and gives any maximum of the density on a bond between two like atoms of a non-metal or metalloid to those atoms.", "The values leave out spin–orbit coupling.", "The remaining notes are on the crystal's structure and ground state.", "In our tests on compounds of Rh, Ir, Pd, Pt or Au with oxygen or a halogen, the gap in r²SCAN was typically 30 to 50% narrower than HSE06's, which may itself be too wide."], "structure": {"cell": {"a": 11.429, "c": 11.481}, "sites": [["Rb", "6c", 0, 0, 0.3318], ["Pd", "3a", 0, 0, 0], ["I", "18f", 0.0233, 0.4137, 0.7735], ["O", "18f", 0.0474, 0.5711, 0.3624], ["O", "18f", 0.0618, 0.535, 0.124], ["O", "18f", 0.0747, 0.915, 0.1059]], "relaxed_in": "r²SCAN", "starting_structure": "a guess, made by putting other elements into another crystal's structure, and relaxing or resizing it with learned potentials"}, "values": {"mean_charges_e": {"Rb": 0.9, "Pd": 1.58, "I": 2.68, "O": -1.08}, "charges_of_unlike_sites_e": {"O1": -1.13, "O2": -1.1, "O3": -1.02}, "mean_basin_volumes_Å3": {"Rb": 24.7, "Pd": 10.9, "I": 16.6, "O": 15.2}}, "ground_state": {"method": "r²SCAN", "program": "our DFT code", "energy_above_hull_meV_per_atom": 0, "magnetic_order": "none"}, "run_times": {"this_property": ["Our DFT code, r²SCAN single point with Bader charges (27 atoms, 100 k-points): 11 s on 16 vCPUs (AMD EPYC)."]}}